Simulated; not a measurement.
{"material": "R-3m GeSb₂Te₄(0001) on P6₃/mmc MoTe₂(0001)", "family": "junctions of semiconductors and insulators", "design": {"substrate": "MoTe2", "film": "GeSb2Te4", "fit": 1}, "method": "One abrupt interface between two stoichiometric slabs in vacuum, at 0 K, with the film strained to the substrate. Indices are on the axes of each space group's standard setting. Each crystal was relaxed beforehand in r²SCAN+rVV10 in VASP. The learned potential PET-MAD ranked its faces and endings, and with D3 chose the arrangement, and but for magnetic metals and some other magnets set the film's thinning and inner displacements and each slab's far face, which DFT holds as they are. r²SCAN+rVV10 in our DFT code (PAW, 480 eV, dipole correction) relaxed up to 6 Å on each side of the interface, and the same atoms of each slab alone, for up to three pairs of endings. The values are those of the pair with the highest work of separation less the cost of its two cuts, which is the potential's less what the bare slabs gain in DFT. Band edges are those of the unstrained bulk crystals in HSE06, plus any spin–orbit shift, lined up by the atoms' potentials in each slab's middle, and followed to the interface along any field there. The spin–orbit shifts of GeSb₂Te₄ are HSE06's own, on that build. They're how far the whole zone's edges move, against the mean potential, when the coupling is turned on. The spin–orbit shifts of MoTe₂ are from r²SCAN in VASP.", "check_against_measurements": {"summary": "The valence offsets were compared with published measurements on 103 pairs, whatever face was measured, and the conduction offsets on 40, many of them derived from measured gaps. They were 0.91 and 0.93 eV off (root mean square). Half of the valence offsets were within 0.38 eV, but 19 missed by over 1 eV, and the worst by 3.9 eV. Sorted afterwards, those with a face that is said to be made neutral by a partly filled plane, or with a warning of a field, did no better than predicting no change, and those with a gap of over 6 eV were about 1.2 eV off. The work and the dipole are unchecked. About a fifth of the library was added after this comparison: most of its magnets, ordered alloys and semimetals, every crystal of over 24 atoms, and those with Pr, Nd or a noble gas.", "properties": {"valence offset": {"bar": "missed, with a mean error in a change of 0.92 eV, against a bar of 0.35 and 1.76 for predicting no change", "least_change_taken_as_resolved": "0.95 eV"}, "conduction offset": {"bar": "missed, with a mean error in a change of 0.70 eV, against a bar of 0.35 and 1.42 for predicting no change", "least_change_taken_as_resolved": "0.95 eV"}}}, "known_limit": "Our DFT code often warns that a k-mesh, which is shifted off Γ, lacks the crystal's symmetry. For 107 bulk crystals with that warning, the HSE06 gaps were within 0.1 eV of VASP's. Its effect on the slabs is untested.", "warnings": ["GeSb₂Te₄ is a small ordered cell, which stands for a crystal whose mixed atoms are usually disordered. Its gap and band edges may differ from a random one's by a few tenths of an eV.", "Nothing tests how far the two crystals would react in time, or whether this interface could be grown. Other faces, endings or oxygen contents can give very different values."], "caution": "Some of these results are doubtful; see the notes after them.", "substrate": {"formula": "MoTe2", "space_group": "P6_3/mmc", "lattice_lengths_A": [3.546, 3.546, 14.239], "face": "(0001)", "cells_in_the_ending": 1, "outer_planes_before_relaxing": "Te, Mo at 1.8 Å", "on_the_relaxed_bare_face": "each element's outermost atom lies at a depth of 0.0 Å for Te and 1.8 Å for Mo", "hse06_gap_eV": 1.19, "r2scan_rvv10_gap_without_spin_orbit_coupling_eV": 0.9, "spin_orbit_coupling_included": true, "bare_ionisation_energy_eV": 5.14, "bare_electron_affinity_eV": 3.95}, "film": {"formula": "GeSb2Te4", "space_group": "R-3m", "lattice_lengths_A": [4.26, 4.26, 41.25], "face": "(0001)", "cells_in_the_ending": 1, "outer_planes_before_relaxing": "Te, Sb at 1.7 Å", "on_the_relaxed_bare_face": "each element's outermost atom lies at a depth of 0.0 Å for Te, 1.8 Å for Sb and 5.6 Å for Ge", "note": "The lattice lengths are the unstrained crystal's, and the bare levels the strained film's.", "hse06_gap_eV": 0.12, "r2scan_rvv10_gap_without_spin_orbit_coupling_eV": 0.31, "spin_orbit_coupling_included": true, "bare_ionisation_energy_eV": 4.38, "bare_electron_affinity_eV": 4.26}, "fit": "3 cells of GeSb₂Te₄(0001) on 4 of MoTe₂(0001), with [1-100] along [11-20], in 43.6 Å² and 90 atoms; the film is strained by −3.9% and −3.9% in the plane and +4.0% along its normal", "values": {"valence_offset_eV": 0.74, "conduction_offset_eV": -0.33, "work_of_separation_J_per_m2": 0.29, "shortest_distance_across_A": 3.8, "interface_dipole_eV": -0.01, "alignment": "straddling (type I), with the lower conduction edge in GeSb₂Te₄ and the higher valence edge in GeSb₂Te₄"}, "standard_errors": {}, "definitions": {"valence_offset_eV": "The film's valence edge less the substrate's.", "conduction_offset_eV": "The film's conduction edge less the substrate's.", "work_of_separation_J_per_m2": "The energy to part the interface into two relaxed slabs, with the film still strained.", "shortest_distance_across_A": "The shortest distance between an atom of the substrate and one of the film.", "interface_dipole_eV": "How far joining raises the film's levels against the substrate's, from where a common vacuum level puts them."}, "search": ["the learned potential PET-MAD, with D3's dispersion, relaxed 32 placings, and has a work of separation of 0.31 J/m² for this one", "MoTe₂ ends, before relaxing and in one cell of its face, in Te, Mo at 1.8 Å", "GeSb₂Te₄ ends, before relaxing and in one cell of its face, in Te, Sb at 1.7 Å"], "other_endings": [], "bonding": "shortest distance across 3.80 Å (Te–Te, the film's atom first); contacts within 1.17 times their covalent radii and 0.7 Å of both atoms' shortest: none", "structure": {"cell_A": [[7.092, 0.0, 0.0], [-3.546, 6.142, 0.0], [0.0, 0.0, 67.2]], "symbols": "Te Mo Te Te Mo Te Te Mo Te Te Mo Te Te Mo Te Te Mo Te Te Mo Te Te Mo Te Te Mo Te Te Mo Te Te Mo Te Te Mo Te Te Mo Te Te Mo Te Te Mo Te Te Mo Te Te Sb Te Ge Te Sb Te Te Sb Te Ge Te Sb Te Te Sb Te Ge Te Sb Te Te Sb Te Ge Te Sb Te Te Sb Te Ge Te Sb Te Te Sb Te Ge Te Sb Te", "substrate_atoms": 48, "positions_from_the_learned_potential_A": [[1.77, 1.02, 6.64], [-0.01, 2.05, 8.43], [1.77, 1.02, 10.23], [0.0, 2.05, 13.7], [1.77, 1.02, 15.5], [0.0, 2.05, 17.3], [1.77, 1.02, 20.82], [0.0, 2.05, 22.62], [1.77, 1.02, 24.41], [0.01, 2.04, 27.89], [1.79, 1.03, 29.68], [0.0, 2.03, 31.47], [-0.0, 4.09, 6.64], [-1.78, 5.12, 8.43], [-0.01, 4.09, 10.23], [-1.77, 5.12, 13.7], [0.0, 4.09, 15.5], [-1.77, 5.12, 17.3], [0.0, 4.09, 20.82], [-1.77, 5.12, 22.62], [0.0, 4.09, 24.41], [-1.75, 5.12, 27.89], [0.02, 4.09, 29.69], [-1.74, 5.12, 31.46], [5.31, 1.02, 6.64], [3.54, 2.05, 8.43], [5.31, 1.02, 10.23], [3.55, 2.05, 13.7], [5.32, 1.02, 15.5], [3.55, 2.05, 17.3], [5.32, 1.02, 20.82], [3.55, 2.05, 22.62], [5.32, 1.02, 24.41], [3.56, 2.05, 27.89], [5.32, 1.02, 29.69], [3.55, 2.06, 31.48], [3.54, 4.09, 6.64], [1.77, 5.12, 8.43], [3.54, 4.09, 10.23], [1.77, 5.12, 13.7], [3.55, 4.09, 15.5], [1.77, 5.12, 17.3], [3.55, 4.09, 20.82], [1.77, 5.12, 22.62], [3.55, 4.09, 24.41], [1.79, 5.12, 27.89], [3.56, 4.1, 29.69], [1.79, 5.11, 31.48], [2.05, 0.83, 60.56], [0.87, 2.88, 58.79], [3.23, 2.88, 56.7], [2.05, 0.83, 54.98], [0.86, 2.88, 53.23], [-0.32, 0.83, 51.14], [2.05, 0.83, 49.36], [0.86, 2.88, 46.28], [3.23, 2.88, 44.51], [2.04, 0.83, 42.42], [0.86, 2.88, 40.67], [-0.32, 0.84, 38.95], [2.05, 0.83, 36.86], [0.88, 2.9, 35.09], [-1.5, 2.88, 60.56], [-2.68, 4.93, 58.79], [-0.32, 4.93, 56.7], [-1.5, 2.88, 54.98], [-2.68, 4.93, 53.23], [3.23, 2.88, 51.14], [-1.5, 2.88, 49.36], [-2.68, 4.92, 46.28], [-0.32, 4.92, 44.51], [-1.5, 2.88, 42.42], [-2.68, 4.92, 40.67], [3.23, 2.88, 38.95], [-1.5, 2.87, 36.86], [-2.7, 4.92, 35.1], [2.05, 4.92, 60.56], [4.41, 0.83, 58.79], [-0.32, 0.83, 56.7], [2.05, 4.92, 54.98], [4.41, 0.83, 53.23], [-0.32, 4.93, 51.14], [2.05, 4.93, 49.36], [4.41, 0.83, 46.28], [-0.32, 0.83, 44.51], [2.04, 4.92, 42.42], [4.41, 0.83, 40.67], [-0.33, 4.93, 38.96], [2.05, 4.93, 36.88], [4.42, 0.82, 35.09]], "relaxed_positions_A": [[1.77, 1.02, 6.64], [-0.01, 2.05, 8.43], [1.77, 1.02, 10.23], [0.0, 2.05, 13.7], [1.77, 1.02, 15.5], [0.0, 2.05, 17.3], [1.77, 1.02, 20.82], [0.0, 2.05, 22.62], [1.77, 1.02, 24.41], [0.01, 2.04, 27.89], [1.78, 1.03, 29.68], [0.0, 2.03, 31.47], [-0.0, 4.09, 6.64], [-1.78, 5.12, 8.43], [-0.01, 4.09, 10.23], [-1.77, 5.12, 13.7], [0.0, 4.09, 15.5], [-1.77, 5.12, 17.3], [0.0, 4.09, 20.82], [-1.77, 5.12, 22.62], [0.0, 4.09, 24.41], [-1.75, 5.12, 27.89], [0.02, 4.09, 29.68], [-1.74, 5.12, 31.46], [5.31, 1.02, 6.64], [3.54, 2.05, 8.43], [5.31, 1.02, 10.23], [3.55, 2.05, 13.7], [5.32, 1.02, 15.5], [3.55, 2.05, 17.3], [5.32, 1.02, 20.82], [3.55, 2.05, 22.62], [5.32, 1.02, 24.41], [3.56, 2.05, 27.89], [5.32, 1.02, 29.68], [3.55, 2.06, 31.47], [3.54, 4.09, 6.64], [1.77, 5.12, 8.43], [3.54, 4.09, 10.23], [1.77, 5.12, 13.7], [3.55, 4.09, 15.5], [1.77, 5.12, 17.3], [3.55, 4.09, 20.82], [1.77, 5.12, 22.62], [3.55, 4.09, 24.41], [1.79, 5.12, 27.89], [3.56, 4.1, 29.68], [1.79, 5.11, 31.48], [2.05, 0.83, 60.58], [0.87, 2.88, 58.81], [3.23, 2.88, 56.72], [2.05, 0.83, 55.0], [0.86, 2.88, 53.25], [-0.32, 0.84, 51.16], [2.05, 0.83, 49.39], [0.86, 2.88, 46.3], [3.23, 2.88, 44.53], [2.04, 0.83, 42.44], [0.86, 2.88, 40.69], [-0.31, 0.84, 38.97], [2.05, 0.83, 36.89], [0.88, 2.9, 35.12], [-1.5, 2.88, 60.58], [-2.68, 4.93, 58.81], [-0.32, 4.93, 56.72], [-1.5, 2.88, 55.0], [-2.68, 4.93, 53.25], [3.23, 2.88, 51.16], [-1.5, 2.88, 49.39], [-2.68, 4.93, 46.3], [-0.32, 4.93, 44.53], [-1.5, 2.88, 42.44], [-2.68, 4.93, 40.69], [3.23, 2.87, 38.96], [-1.5, 2.88, 36.89], [-2.71, 4.92, 35.13], [2.05, 4.93, 60.58], [4.41, 0.84, 58.81], [-0.32, 0.83, 56.72], [2.05, 4.93, 55.0], [4.41, 0.83, 53.25], [-0.32, 4.93, 51.16], [2.05, 4.93, 49.39], [4.41, 0.83, 46.3], [-0.32, 0.83, 44.53], [2.04, 4.93, 42.44], [4.41, 0.83, 40.69], [-0.33, 4.93, 38.97], [2.04, 4.93, 36.9], [4.42, 0.82, 35.12]], "largest_force_eV_per_A": 0.012}, "notes_on_the_results": {"warnings": ["Spin–orbit coupling may close or invert GeSb₂Te₄'s gap, so its edges may be out by a few tenths of an eV.", "The comparison with measurements had no search of the whole zone, and took every spin–orbit shift from r²SCAN, so it doesn't test how the edges of GeSb₂Te₄ are found here."]}, "run_times": ["structure search with the learned potential PET-MAD and D3 (90 atoms): 126 s on 16 vCPUs (Intel Xeon).", "r²SCAN+rVV10 potentials and edges of a bulk crystal in our DFT code, 2 runs (6 to 7 atoms): 4 to 18 s each on 16 vCPUs (AMD EPYC, Intel Xeon).", "HSE06 band edges of a bulk crystal in our DFT code, 2 runs (6 to 7 atoms): 31 s each on 16 vCPUs (AMD EPYC, Intel Xeon).", "r²SCAN+rVV10 relaxation of a slab in our DFT code, 3 runs (42 to 90 atoms): 37 to 379 s each on 16 vCPUs (AMD EPYC).", "r²SCAN+rVV10 single point of a slab in our DFT code, 3 runs (42 to 90 atoms): 24 to 199 s each on 16 vCPUs (AMD EPYC, Intel Xeon).", "HSE06 band edges of MoTe₂, at listed points and over the zone, in our DFT code (6 atoms): 16 s on 16 vCPUs (AMD EPYC).", "HSE06 band edges of GeSb₂Te₄, at listed points and over the zone, in our DFT code (7 atoms): 35 s on 16 vCPUs (Intel Xeon).", "HSE06 band edges of GeSb₂Te₄ over the zone, without and with spin–orbit coupling, each started from r²SCAN, in our DFT code (7 atoms): 131 s on 16 vCPUs (Intel Xeon)."]}